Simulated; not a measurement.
{"reaction": "Al(C2H5)2(NH2) + NH3 → Al(C2H5)(NH2)2 + C2H6", "what": "Protolysis in the gas: the NH2 of NH3 takes the place of C2H5 on Al, and that leaves with its H.", "about": "One reaction of two uncharged molecules in the gas. The first is a precursor for atomic layer or chemical vapour deposition, a fragment of one or the product of its earlier exchanges, and the other a co-reactant, etchant, by-product or radical that it may meet. Such reactions run where doses overlap, and are only analogues of those on a surface. The reaction was listed by rule, so the same pair may react faster in another way, and its molecules may never have been made. Each is taken as a monomer, though some, such as BH3 and many of Al's, dimerise. Formulas show which atoms are joined, and no multiple bonds.", "method": {"program": "PySCF 2.15.1, in Gaussian basis sets with density fitting. Elements beyond Kr have scalar-relativistic core potentials, and lighter ones no relativity.", "search": "The learned potential OrbMol-v2 searched each molecule's shapes, conformers and spins. It sought the path from random guesses with the bonds half made, and by drawing the free molecules together, and followed each saddle down on both sides. Isomers of one complex are taken to interconvert freely.", "structures": "The lowest few forms of each molecule and the lowest path's saddles were relaxed in ωB97X-D3(BJ), in def2-TZVP with def2-SVP on C and H. So were that path's intermediates, and the reactants' complex and the deepest one where the potential binds them by over 34 kJ/mol, in one whole spin. That functional also gave the harmonic vibrations (by finite differences), the dipoles, the Mayer bond orders and the Hirshfeld charges, whose free atoms are spherical, spin-restricted Hartree–Fock ones.", "energies": "Single points on those structures in def2-TZVPD, with no counterpoise correction. ωB97M-V is the main method, and each molecule has the spin that is lowest in it. Open shells are unrestricted, and so is a singlet saddle, pair's complex or molecule with a partly filled d shell, where ωB97X-D3(BJ) finds that lower. Those states were tested for stability only in that functional, from which the others start. The d⁰ molecules of Cr, Ru and Os were tested too, unless a doubt says otherwise, but are taken as open shells only where all four functionals prefer that by 8 kJ/mol or more, since exact exchange favours it. Other singlet molecules are restricted and untested. r²SCAN has no exact exchange, and usually puts barriers too low. Spin–orbit coupling is left out, but for the levels of free O, OH and halogen atoms, which are from separate first-order PBE0 runs in our DFT code.", "CCSD(T)": "On restricted Hartree–Fock orbitals with a frozen core, in def2-TZVPP, plus MP2's change on going to def2-QZVPP. It isn't extrapolated to a complete basis. Transition metals' outer s and p shells, and the d shells of Ga to Br and In to I, are correlated in these valence bases with no counterpoise correction, which overbinds their saddles and complexes (by up to 26 kJ/mol, or 39%, in a few tests in MP2).", "thermal_terms": "Ideal gases at 1 bar, of rigid rotors with unscaled harmonic vibrations, each in one conformer. The entropy of modes under about 100 cm⁻¹ is damped by Grimme's formula. All the methods share these terms.", "rates": "Transition-state theory from the free reactants over each saddle, with Eckart's tunnelling. That is in series with their meeting, as hard spheres 5 Å across, and with the products' parting, by detailed balance with such a meeting (or for a single product, with its falling apart at kT/h). They're forward rates, in the limit of high pressure, with any complex in a steady state. An error of 10 kJ/mol changes one eightfold at 300 °C. The shared entropies' error can be tenfold too, and isn't in the spread."}, "known_errors": ["Against measurements on small molecules, ωB97M-V missed three of our five marks. Its reaction enthalpies are off by 7 kJ/mol on average (8%) in 27 cases with no transition metal, which passed, and by 20 (24%) in 14 with one, which missed. Its 16 rates of abstraction are off threefold on average, which passed. Its 12 other rates are off twentyfold, and their changes between like cases by 106%, which missed. The worst are its only two of transition metals: Ti(NMe2)4 with NH3 is ten million times too slow, for no known reason, and Fe(CO)4 with H2, which changes spin, 20,000 times too fast. Its 20 activation energies are off by 7 kJ/mol (42%), which missed. In that order CCSD(T), which lacks that Ti case, is off by 6%, 16%, elevenfold, eightfold and 21%. Four more cases have no calculated rate. Nearly all the rates are of silanes and germanes, and none is of Mo, W, Ru, Rh or Ir, nor of an exchange between centres, a silylation, an addition to an oxo or a transfer of O.", "In 47 random cases with a rate, most of them small, a separate search from other random starts gave one over ten times higher in 1 (2%), by 300,000 times, and over ten times lower in 2.", "DFT refines only the potential's lowest saddle for a stage, unless that fails. "], "molecules": {"Al(C2H5)2(NH2)": {"spin": "singlet", "reacting_bonds": ["Al–C 1.96 Å, order 1.04"], "charges_e": ["Al +0.56"], "dipole_D": 0.38, "symmetry_number": 2}, "NH3": {"spin": "singlet", "reacting_bonds": ["H–N 1.01 Å, order 1.00"], "dipole_D": 1.7, "symmetry_number": 3}, "Al(C2H5)(NH2)2": {"spin": "singlet", "reacting_bonds": ["Al–N 1.78 Å, order 1.18"], "charges_e": ["Al +0.57"], "dipole_D": 0.53, "symmetry_number": 1}, "C2H6": {"spin": "singlet", "reacting_bonds": ["H–C 1.10 Å, order 0.98"], "dipole_D": 0.0, "symmetry_number": 6}}, "reaction_enthalpy_at_298_K_kJ_mol": {"ωB97M-V": -98.0, "PW6B95-D3(BJ)": -99.0, "PBE0-D3(BJ)": -94.1, "r²SCAN-D4": -100.3, "CCSD(T)": -99.5, "range": "6.2 kJ/mol, 6% of their mean size", "signs": "agree"}, "of_which_zero_point_kJ_mol": 3.0, "reaction_entropy_at_298_K_J_mol_K": 10.1, "ωB97M-V_reaction_free_energy_at_1_bar_kJ_mol": {"100 °C": -102.2, "200 °C": -103.9, "300 °C": -105.6, "400 °C": -107.4}, "paths": [{"whole_spin": "singlet", "tries": 208, "path": "The lowest found. A lower one may exist.", "stages": [{"saddle_between": "the reactants' complex and the products' complex, by descents on the potential, whose saddle is like this one", "imaginary_mode_cm-1": "1505i", "enthalpy_over_the_free_reactants_at_298_K_kJ_mol": {"ωB97M-V": 33.2, "PW6B95-D3(BJ)": 32.1, "PBE0-D3(BJ)": 19.8, "r²SCAN-D4": 14.0, "CCSD(T)": 35.9, "range": "21.9 kJ/mol, 81% of their mean size", "signs": "agree"}, "of_which_zero_point_kJ_mol": -4.4, "entropy_at_298_K_J_mol_K": -137.0, "parting": ["Al–C 2.17 Å, order 0.58", "H–N 1.31 Å, order 0.43"], "forming": ["Al–N 1.93 Å, order 0.68", "H–C 1.45 Å, order 0.38"], "other_bonds_between_the_two": ["Al–H 1.80 Å, order 0.17"], "charge_on_the_first_reactants_atoms_e": -0.04, "structure_Å": "Al 0.00 0.00 0.00; C 0.86 0.71 -1.61; H 0.12 1.25 -2.22; H 1.19 -0.13 -2.24; C 2.06 1.63 -1.30; H 2.55 2.01 -2.22; H 2.83 1.11 -0.71; H 1.75 2.52 -0.72; C -0.75 1.68 1.15; H 0.34 1.80 1.35; H -1.19 1.60 2.16; C -1.27 2.92 0.42; H -2.35 2.85 0.22; H -1.11 3.86 0.98; H -0.78 3.04 -0.56; N 0.89 -1.14 1.05; H 0.60 -1.48 1.96; H 1.82 -1.46 0.86; N -1.88 -0.41 -0.16; H -1.58 0.63 0.58; H -2.28 -1.21 0.31; H -2.40 -0.21 -1.00"}], "lowest_complexes_found": [{"what": "the reactants' complex", "enthalpy_over_the_free_reactants_at_298_K_kJ_mol": {"ωB97M-V": -83.4, "PW6B95-D3(BJ)": -81.6, "PBE0-D3(BJ)": -85.1, "r²SCAN-D4": -85.4, "range": "3.8 kJ/mol, 5% of their mean size", "signs": "agree"}, "entropy_at_298_K_J_mol_K": -128.7, "parting": ["Al–C 1.98 Å, order 0.99", "H–N 1.02 Å, order 0.96"], "forming": ["Al–N 2.08 Å, order 0.48", "H–C 3.11 Å, order 0.00"], "charge_on_the_first_reactants_atoms_e": -0.29}]}], "rates": {"°C": [100, 200, 300, 400], "log10_rate_constant_cm3_per_molecule_and_s": {"ωB97M-V": [-17.5, -16.6, -15.9, -15.4], "PW6B95-D3(BJ)": [-17.4, -16.5, -15.8, -15.3], "PBE0-D3(BJ)": [-15.7, -15.2, -14.7, -14.4], "r²SCAN-D4": [-15.0, -14.6, -14.2, -13.9], "CCSD(T)": [-17.9, -16.9, -16.2, -15.6], "range": [2.9, 2.3, 2.0, 1.7]}, "ωB97M-V_log10_chance_per_collision": [-8.3, -7.4, -6.8, -6.3], "ωB97M-V_limited_at_300_°C_by": "a saddle", "ωB97M-V_tunnelling_factor_at_the_highest_saddle": [4.9, 2.6, 1.9, 1.6]}, "run_times": ["search over shapes, conformers and spins, with the learned potential OrbMol-v2, 4 runs (4 to 18 atoms): 12 to 50 s each on 4 vCPUs (AMD EPYC, Intel Xeon).", "ωB97X-D3(BJ) relaxations and vibrations, and single points in four functionals, in PySCF, 2 runs (14 to 18 atoms): 271 to 482 s each on 8 vCPUs (AMD EPYC).", "ωB97X-D3(BJ) relaxations and vibrations, and single points in four functionals, in PySCF, 2 runs (4 to 8 atoms): 16 to 34 s each on 4 vCPUs (AMD EPYC).", "search for a reaction's path, with the learned potential OrbMol-v2, 2 runs (22 atoms): 645 to 726 s each on 16 vCPUs (AMD EPYC).", "ωB97X-D3(BJ) saddle search and vibrations, and single points in four functionals, in PySCF (22 atoms): 925 s on 8 vCPUs (AMD EPYC).", "ωB97X-D3(BJ) relaxation of a complex, its vibrations, and single points in four functionals, in PySCF (22 atoms): 1,148 s on 8 vCPUs (AMD EPYC).", "CCSD(T) in a triple-zeta basis, and MP2 in that and a quadruple-zeta one, in PySCF (22 atoms): 6,366 s on 32 vCPUs (Intel Xeon).", "CCSD(T) in a triple-zeta basis, and MP2 in that and a quadruple-zeta one, in PySCF (18 atoms): 1,994 s on 16 vCPUs (AMD EPYC).", "CCSD(T) in a triple-zeta basis, and MP2 in that and a quadruple-zeta one, in PySCF, 2 runs (4 to 8 atoms): 8 to 32 s each on 4 vCPUs (AMD EPYC, Intel Xeon).", "CCSD(T) in a triple-zeta basis, and MP2 in that and a quadruple-zeta one, in PySCF (14 atoms): 499 s on 8 vCPUs (AMD EPYC)."]}